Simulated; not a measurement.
{"step": "SiClCH3* → CH3* + SiCl*", "face": "HfSi(210)", "method": "r²SCAN+rVV10 single points in two plane-wave PAW programs, our DFT code and VASP 6.6.1 (at 600 eV, mostly on its GW or hard potentials, with real-space projectors and from a rough start in RPBE), on a saddle and the minima on its two sides, as rev-vdW-DF2 made them from a learned potential's path. They share the slab of 48 atoms, the k-mesh and the smearing. Both values are without spin, so that they can be compared. rev-vdW-DF2 found no moment at the saddle, though r²SCAN may have a lower, magnetic state. The minima needn't be the lowest states of the reactants and products, and a star marks what is adsorbed. This tests the programs, and says nothing of the functional's own error.", "bonded": {"before": "Si to 3 Hf and 1 Si; Cl to 1 Hf", "top": "C to 1 Hf; Si to 3 Hf and 1 Si; Cl to 1 Hf", "after": "C to 1 Hf; Si to 3 Hf and 1 Si; Cl to 1 Hf"}, "top_above_the_minimum_before_it_eV": {"our DFT code": 1.127, "VASP": 1.119, "difference": "0.008 eV, 0.7% of their mean size"}, "top_above_the_minimum_after_it_eV": {"our DFT code": 0.148, "VASP": 0.143, "difference": "0.005 eV, 3.4% of their mean size"}, "run_times": ["r²SCAN+rVV10 single point on a slab in our DFT code, with a search for lower electronic states, 3 runs (54 atoms): 116 to 214 s each on 16 vCPUs (AMD EPYC, Intel Xeon)."]}